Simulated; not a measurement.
{"material": "Fm-3m NbN(100) on P4₂/nmc Zn₃P₂(001)", "family": "metals on semiconductors and insulators", "design": {"substrate": "Zn3P2", "film": "NbN", "fit": 1}, "method": "One abrupt interface between two stoichiometric slabs in vacuum, at 0 K, with the film strained to the substrate. Indices are on the axes of each space group's standard setting. Each crystal was relaxed beforehand in r²SCAN+rVV10 in VASP. The learned potential PET-MAD ranked its faces and endings, and with D3 chose the arrangement, and but for magnetic metals and some other magnets set the film's thinning and inner displacements and each slab's far face, which DFT holds as they are. r²SCAN+rVV10 in our DFT code (PAW, 480 eV, dipole correction) relaxed up to 6 Å on each side of the interface, and the same atoms of each slab alone, for up to three pairs of endings. The values are those of the pair with the highest work of separation less the cost of its two cuts, which is the potential's less what the bare slabs gain in DFT. Band edges are those of the unstrained bulk crystals in HSE06, plus any spin–orbit shift from r²SCAN in VASP, lined up by the atoms' potentials in each slab's middle, and followed to the interface along any field there.", "check_against_measurements": {"summary": "The barriers were compared with published measurements on 249 pairs, whatever face was measured and with a pair's two barriers related by its measured gap, and were 0.45 eV off for electrons and 0.53 for holes (root mean square), with the largest misses on wide gaps. Their differences between two substrates under one metal beat predicting none, though for electrons only narrowly without the gaps of over 5 eV, but those between two metals on one substrate didn't: they were 0.44 eV off against 0.38, though 70% of those measured at 0.2 eV or more had the right sign. The works were compared with those of 62 pairs, mostly from liquid drops on ceramics or glass and then raised by 28% (the median by which the solid metals' calculated surface energies exceed their liquids' measured surface tensions), and were 0.76 J/m² too high on average, most of all on nitrides, SiC and diamond, and their differences were worse than predicting none (1.04 against 0.54 J/m²). The dipole is unchecked. Where two metals' barriers were calculated to differ by 0.65 eV or more, the measured difference was typically a third of that, so a ranking of metals is the calculation's, and may not hold in real contacts. The 25 electron barriers that were calculated at 0.6 eV or less, with 1.5 eV or more for holes, were 0.5 eV too low on average. About a fifth of the library was added after this comparison: most of its magnets, ordered alloys and semimetals, every crystal of over 24 atoms, and those with Pr, Nd or a noble gas. Eleven electron barriers with those metals, seven of them Cr's, were then 0.77 eV off, or 0.43 without Cr on BN, which was 2.2 eV too low. Three more were stopped unfinished.", "properties": {"electron barrier": {"bar": "missed, with an error in a change of substrate of 0.63 eV, against a bar of 0.40 and 1.31 for predicting no change", "least_change_taken_as_resolved": "0.65 eV"}, "hole barrier": {"bar": "missed, with an error in a change of substrate of 0.80 eV, against a bar of 0.40 and 1.71 for predicting no change", "least_change_taken_as_resolved": "0.8 eV"}}, "failed": {"a barrier's change between two metals on one substrate": "an error of 0.44 eV, against a bar of 0.40 and 0.38 for predicting no change", "work of separation": "an error in a change of 1.04 J/m², against a bar of 0.45 and 0.54 for predicting no change"}}, "known_limit": "Against measurements of liquid metals on crystals with a gap, this method's works of separation did worse than predicting no change. They are those of ideal, clean faces, and can be many times the measured ones, above all on diamond, SiC and nitrides.", "warnings": ["Only those faces of Zn₃P₂ that have small cells were tried, so it may have one of lower energy.", "Nothing tests how far the two crystals would react in time, or whether this interface could be grown. Other faces, endings or oxygen contents can give very different values."], "caution": "Some of these results are doubtful; see the notes after them.", "substrate": {"formula": "Zn3P2", "space_group": "P4_2/nmc", "lattice_lengths_A": [7.996, 7.996, 11.306], "face": "(001)", "cells_in_the_ending": 1, "outer_planes_before_relaxing": "Zn₂, P₂ at 1.2 Å, Zn₄ at 2.7 Å (the cut goes through a plane of P₄, and leaves it partly filled, with P₂)", "on_the_relaxed_bare_face": "each element's outermost atom lies at a depth of 0.0 Å for P and 0.0 Å for Zn", "hse06_gap_eV": 1.17, "r2scan_rvv10_gap_without_spin_orbit_coupling_eV": 0.67, "spin_orbit_coupling_included": true, "bare_ionisation_energy_eV": 4.55, "bare_electron_affinity_eV": 3.38}, "film": {"formula": "NbN", "space_group": "Fm-3m", "lattice_lengths_A": [4.404, 4.404, 4.404], "face": "(100)", "cells_in_the_ending": 1, "outer_planes_before_relaxing": "NbN, NbN at 2.2 Å", "on_the_relaxed_bare_face": "each element's outermost atom lies at a depth of 0.0 Å for N and 0.4 Å for Nb", "note": "The lattice lengths are the unstrained crystal's, and the bare levels the strained film's.", "bare_work_function_eV": 3.0}, "fit": "13 cells of NbN(100) on 2 of Zn₃P₂(001), with [05-1] along [110], in 127.9 Å² and 316 atoms; the film is strained by +0.7% and +0.7% in the plane and +0.0% along its normal", "values": {"electron_barrier_eV": 0.79, "hole_barrier_eV": 0.38, "work_of_separation_J_per_m2": 0.88, "shortest_distance_across_A": 2.16, "interface_dipole_eV": -1.17}, "standard_errors": {"work_of_separation_J_per_m2": 0.03, "electron_barrier_eV": 0.08, "hole_barrier_eV": 0.08, "interface_dipole_eV": 0.13, "shortest_distance_across_A": 0.09}, "definitions": {"electron_barrier_eV": "The substrate's conduction edge less the Fermi level.", "hole_barrier_eV": "The Fermi level less the substrate's valence edge.", "work_of_separation_J_per_m2": "The energy to part the interface into two relaxed slabs, with the film still strained.", "shortest_distance_across_A": "The shortest distance between an atom of the substrate and one of the film.", "interface_dipole_eV": "How far joining raises the film's levels against the substrate's, from where a common vacuum level puts them.", "standard_errors": "Rough allowances for tied endings, a field in a slab, charge in r²SCAN's bands or a semimetal's gap on the k-mesh. They aren't statistical, and leave out the method's own error."}, "search": ["the learned potential PET-MAD, with D3's dispersion, relaxed 32 placings of 2 pairs of endings, and has a work of separation of 0.77 J/m² for this one", "Zn₃P₂ ends, before relaxing and in one cell of its face, in Zn₂, P₂ at 1.2 Å, Zn₄ at 2.7 Å (the cut goes through a plane of P₄, and leaves it partly filled, with P₂)", "NbN ends, before relaxing and in one cell of its face, in NbN, NbN at 2.2 Å"], "other_endings": ["in the same DFT with Zn₃P₂ ending in P₂, Zn₂ at 1.2 Å, Zn₄ at 1.6 Å, P₄ at 2.9 Å (the cut goes through a plane of P₄, and leaves it partly filled, with P₂), which ranks 0.02 J/m² behind: electron barrier 0.96 eV, hole barrier 0.22 eV, dipole −1.43 eV and work of separation 0.82 J/m², with a bare ionisation energy of 4.65 eV for Zn₃P₂ and N–Zn nearest across (its joined cell's furthest atom, of Zn, moved 2.98 Å; less sure, for charge in r²SCAN's own bands, a rearranged joined cell, a rearranged bare slab, the start of a reaction or of mixing and an unsettled relaxation)", "another pair of endings ties with the first, in this ranking or in the potential's alone, so its values could have come first"], "bonding": "shortest distance across 2.16 Å (N–Zn, the film's atom first); contacts within 1.17 times their covalent radii and 0.7 Å of both atoms' shortest: N–Zn 0.8 per nm² at 2.16 Å, Nb–P 3.9 per nm² at 2.65–2.81 Å, Nb–Zn 2.3 per nm² at 2.70–2.95 Å", "structure": {"cell_A": [[7.996, 7.996, 0.0], [-7.996, 7.996, 0.0], [0.0, 0.0, 50.4]], "symbols": "Zn Zn P P Zn Zn Zn Zn P P P P Zn Zn Zn Zn Zn Zn P P P P Zn Zn Zn Zn Zn Zn P P P P Zn Zn Zn Zn Zn Zn P P P P Zn Zn Zn Zn Zn Zn P P P P Zn Zn Zn Zn Zn Zn P P P P Zn Zn Zn Zn Zn Zn P P P P Zn Zn Zn Zn P P Zn Zn Zn Zn P P Zn Zn Zn Zn P P P P Zn Zn Zn Zn Zn Zn P P P P Zn Zn Zn Zn Zn Zn P P P P Zn Zn Zn Zn Zn Zn P P P P Zn Zn Zn Zn Zn Zn P P P P Zn Zn Zn Zn Zn Zn P P P P Zn Zn Zn Zn Zn Zn P P P P Zn Zn Zn Zn P P Zn Zn Nb N Nb N Nb N Nb N Nb N Nb N Nb N Nb N Nb N Nb N Nb N Nb N Nb N Nb N Nb N Nb N Nb N Nb N Nb N Nb N Nb N Nb N Nb N Nb N Nb N Nb N Nb N Nb N Nb N Nb N Nb N Nb N Nb N Nb N Nb N Nb N Nb N Nb N Nb N Nb N Nb N Nb N Nb N Nb N Nb N Nb N Nb N Nb N Nb N Nb N Nb N Nb N Nb N Nb N Nb N Nb N Nb N Nb N Nb N Nb N Nb N Nb N Nb N Nb N Nb N Nb N Nb N Nb N Nb N Nb N Nb N Nb N Nb N Nb N Nb N Nb N Nb N Nb N", "substrate_atoms": 160, "positions_from_the_learned_potential_A": [[3.96, 5.95, 6.77], [-4.04, 10.05, 6.77], [-3.98, 8.0, 7.41], [3.98, 4.0, 7.68], [-5.61, 8.01, 9.11], [-2.36, 7.99, 9.12], [-2.37, 11.99, 9.4], [2.35, 4.0, 9.41], [-1.95, 9.93, 10.29], [-6.04, 9.93, 10.29], [1.97, 6.07, 10.28], [6.05, 6.06, 10.28], [4.01, 5.79, 11.52], [-4.0, 10.2, 11.53], [-0.0, 2.27, 11.56], [0.01, 5.72, 11.55], [-1.97, 7.98, 12.0], [-6.02, 7.98, 12.0], [-4.0, 8.0, 13.07], [4.0, 4.0, 13.08], [0.0, 0.0, 13.16], [0.0, 4.0, 13.17], [-2.02, 11.99, 14.29], [2.02, 4.0, 14.29], [-4.0, 9.74, 14.64], [4.0, 6.26, 14.64], [-0.0, 6.26, 14.74], [0.0, 1.74, 14.74], [-2.03, 10.03, 15.94], [2.03, 2.03, 15.94], [2.03, 5.97, 15.94], [5.97, 5.97, 15.94], [-1.74, 8.0, 17.15], [-6.26, 8.0, 17.15], [1.74, 4.0, 17.25], [-1.74, 11.99, 17.25], [4.0, 5.97, 17.6], [-4.0, 10.02, 17.6], [-4.0, 8.0, 18.72], [0.0, 0.0, 18.73], [4.0, 4.0, 18.81], [0.0, 4.0, 18.82], [0.0, 6.02, 19.94], [-0.0, 1.97, 19.94], [-5.74, 8.0, 20.29], [-2.26, 8.0, 20.29], [-2.26, 11.99, 20.39], [2.26, 4.0, 20.39], [-1.97, 9.96, 21.6], [1.97, 1.97, 21.6], [1.97, 6.03, 21.6], [6.03, 6.03, 21.6], [4.0, 5.74, 22.8], [-4.0, 10.26, 22.8], [-0.0, 2.26, 22.91], [0.0, 5.74, 22.91], [-1.97, 8.0, 23.25], [-6.02, 8.0, 23.25], [-4.0, 8.0, 24.37], [-3.99, 11.97, 24.38], [-7.99, 7.99, 24.46], [0.02, 4.0, 24.44], [-2.02, 11.99, 25.58], [2.03, 4.03, 25.54], [-3.99, 9.65, 26.1], [4.03, 6.25, 25.99], [-0.02, 6.21, 26.01], [0.0, 1.77, 26.03], [-1.99, 9.97, 27.33], [2.03, 2.08, 27.3], [2.05, 5.91, 27.21], [-2.01, 13.91, 27.29], [-1.41, 7.88, 28.32], [-6.53, 8.02, 28.24], [1.5, 4.08, 28.47], [-1.52, 11.95, 28.46], [7.7, 8.27, 29.91], [-0.27, 3.79, 30.01], [-0.01, 5.96, 30.56], [1.5, 1.98, 30.08], [-4.04, 5.95, 6.77], [3.96, 10.05, 6.77], [4.02, 8.0, 7.41], [3.98, 12.0, 7.68], [2.39, 8.01, 9.11], [5.63, 7.99, 9.12], [-2.37, 3.99, 9.4], [2.35, 11.99, 9.41], [6.04, 9.93, 10.29], [1.95, 9.93, 10.29], [-6.03, 6.07, 10.28], [-1.95, 6.06, 10.28], [-3.99, 5.79, 11.52], [4.0, 10.2, 11.53], [-0.0, 10.26, 11.56], [0.01, 13.71, 11.55], [6.02, 7.98, 12.0], [1.97, 7.98, 12.0], [4.0, 8.0, 13.07], [4.0, 11.99, 13.08], [0.0, 8.0, 13.16], [0.0, 11.99, 13.17], [-2.02, 4.0, 14.29], [2.02, 11.99, 14.29], [4.0, 9.74, 14.64], [-4.0, 6.26, 14.64], [0.0, 14.25, 14.74], [-0.0, 9.73, 14.74], [-2.03, 2.03, 15.94], [2.03, 10.03, 15.94], [2.03, 13.96, 15.94], [-2.03, 5.97, 15.94], [6.26, 8.0, 17.15], [1.74, 8.0, 17.15], [1.74, 11.99, 17.25], [-1.74, 4.0, 17.25], [-4.0, 5.97, 17.6], [4.0, 10.02, 17.6], [4.0, 8.0, 18.72], [0.0, 8.0, 18.73], [4.0, 11.99, 18.81], [0.0, 11.99, 18.82], [-0.0, 14.02, 19.94], [0.0, 9.97, 19.94], [2.26, 8.0, 20.29], [5.74, 8.0, 20.29], [-2.26, 4.0, 20.39], [2.26, 11.99, 20.39], [6.03, 9.96, 21.6], [1.97, 9.96, 21.6], [-6.03, 6.03, 21.6], [-1.97, 6.03, 21.6], [-4.0, 5.74, 22.8], [4.0, 10.26, 22.8], [0.0, 10.25, 22.91], [-0.0, 13.73, 22.91], [6.02, 8.0, 23.25], [1.97, 8.0, 23.25], [4.0, 8.0, 24.37], [-4.01, 4.04, 24.36], [-0.0, 8.0, 24.45], [-0.02, 12.0, 24.45], [-2.02, 3.97, 25.49], [2.01, 11.93, 25.51], [3.99, 9.74, 25.87], [-4.01, 6.34, 26.02], [0.01, 14.21, 26.02], [0.01, 9.75, 26.04], [5.9, 10.07, 27.11], [2.08, 10.05, 27.15], [-5.96, 6.0, 27.28], [-2.06, 5.98, 27.22], [6.25, 8.07, 28.14], [1.7, 8.0, 28.1], [1.75, 11.97, 28.36], [-1.73, 4.0, 28.31], [0.35, 8.1, 29.94], [0.25, 11.83, 30.07], [0.05, 14.06, 29.79], [-1.41, 9.87, 30.15], [5.44, 10.15, 43.36], [-0.71, 0.93, 43.63], [-0.71, 0.93, 41.44], [5.44, 10.16, 41.26], [5.43, 10.15, 39.1], [-0.72, 0.93, 39.1], [-0.48, 0.98, 36.93], [5.56, 10.08, 36.82], [5.56, 10.19, 34.53], [-0.75, 0.82, 34.75], [-0.57, 0.78, 32.58], [5.55, 10.03, 32.31], [-0.09, 5.85, 43.36], [1.75, 4.62, 43.63], [1.75, 4.62, 41.44], [-0.1, 5.85, 41.26], [-0.1, 5.85, 39.1], [1.74, 4.62, 39.1], [1.83, 4.79, 36.94], [-0.18, 5.82, 36.95], [0.15, 5.87, 34.78], [1.82, 4.46, 34.75], [1.97, 4.6, 32.67], [0.01, 5.84, 32.65], [-3.17, 5.23, 43.36], [-1.32, 4.0, 43.63], [-1.33, 4.0, 41.44], [-3.17, 5.24, 41.26], [-3.18, 5.23, 39.1], [-1.33, 4.0, 39.1], [-1.21, 3.83, 36.96], [-3.05, 5.09, 36.86], [-3.05, 5.08, 34.57], [-1.14, 4.0, 34.72], [-1.27, 3.83, 32.54], [-3.02, 5.18, 32.33], [2.37, 9.54, 43.36], [4.21, 8.31, 43.63], [4.21, 8.31, 41.44], [2.36, 9.54, 41.26], [2.36, 9.54, 39.1], [4.2, 8.31, 39.1], [4.29, 8.34, 37.0], [2.41, 9.41, 36.81], [2.41, 9.52, 34.54], [4.31, 8.26, 34.71], [4.25, 8.29, 32.63], [2.46, 9.58, 32.32], [-0.71, 8.92, 43.36], [1.14, 7.69, 43.63], [1.13, 7.69, 41.44], [-0.71, 8.93, 41.26], [-0.72, 8.92, 39.1], [1.13, 7.69, 39.1], [1.3, 7.51, 36.94], [-0.49, 8.86, 36.98], [-0.79, 8.83, 34.79], [1.17, 7.77, 34.71], [1.3, 7.75, 32.56], [-0.64, 8.9, 32.7], [-3.78, 8.31, 43.36], [-1.94, 7.08, 43.63], [-1.94, 7.08, 41.44], [-3.79, 8.31, 41.26], [-3.79, 8.31, 39.1], [-1.95, 7.08, 39.1], [-1.99, 7.13, 36.95], [-3.85, 8.33, 36.83], [-3.6, 8.31, 34.61], [-1.84, 6.89, 34.74], [-1.97, 7.09, 32.68], [-3.71, 8.26, 32.31], [-6.86, 7.69, 43.36], [-5.01, 6.46, 43.63], [-5.02, 6.46, 41.44], [-6.86, 7.7, 41.26], [-6.87, 7.69, 39.1], [-5.02, 6.46, 39.1], [-4.79, 6.43, 37.0], [-6.78, 7.49, 36.95], [-6.81, 7.8, 34.74], [-4.91, 6.42, 34.74], [-4.81, 6.43, 32.68], [-6.7, 7.61, 32.6], [1.75, 12.61, 43.36], [3.6, 11.38, 43.63], [3.59, 11.38, 41.44], [1.75, 12.62, 41.26], [1.74, 12.61, 39.1], [3.59, 11.38, 39.1], [3.66, 11.21, 37.02], [1.95, 12.64, 36.88], [1.76, 12.48, 34.65], [3.65, 11.32, 34.76], [3.75, 11.34, 32.62], [1.96, 12.63, 32.49], [-1.32, 12.0, 43.36], [0.52, 10.77, 43.63], [0.52, 10.77, 41.44], [-1.33, 12.0, 41.26], [-1.33, 12.0, 39.1], [0.51, 10.77, 39.1], [0.74, 10.8, 36.98], [-1.23, 11.74, 36.96], [-1.21, 12.1, 34.77], [0.5, 10.65, 34.77], [0.65, 10.87, 32.6], [-1.32, 11.95, 32.63], [-4.4, 11.38, 43.36], [-2.55, 10.15, 43.63], [-2.56, 10.15, 41.44], [-4.4, 11.39, 41.26], [-4.41, 11.38, 39.1], [-2.56, 10.15, 39.1], [-2.45, 9.93, 36.97], [-4.31, 11.36, 36.91], [-4.32, 11.32, 34.63], [-2.45, 10.23, 34.78], [-2.56, 10.08, 32.6], [-4.29, 11.37, 32.35], [0.52, 2.77, 43.36], [-5.63, 9.54, 43.63], [-5.63, 9.54, 41.44], [0.52, 2.77, 41.26], [0.51, 2.77, 39.1], [-5.64, 9.54, 39.1], [-5.71, 9.45, 36.95], [0.72, 2.9, 36.95], [0.55, 2.58, 34.77], [-5.49, 9.51, 34.75], [-5.45, 9.52, 32.58], [0.65, 2.69, 32.66], [6.06, 7.08, 43.36], [-0.09, 13.84, 43.63], [-0.1, 13.84, 41.44], [6.05, 7.08, 41.26], [6.05, 7.08, 39.1], [-0.1, 13.84, 39.1], [-0.06, 13.65, 36.94], [6.22, 7.14, 36.92], [6.19, 6.92, 34.67], [0.11, 13.9, 34.76], [0.02, 13.62, 32.66], [6.13, 6.98, 32.51], [2.98, 6.46, 43.36], [4.83, 5.23, 43.63], [4.82, 5.23, 41.44], [2.98, 6.47, 41.26], [2.97, 6.46, 39.1], [4.82, 5.23, 39.1], [5.11, 5.21, 36.96], [3.26, 6.43, 36.86], [2.94, 6.42, 34.61], [4.83, 5.19, 34.77], [4.84, 5.2, 32.69], [3.07, 6.46, 32.34]], "relaxed_positions_A": [[3.96, 5.95, 6.77], [-4.04, 10.05, 6.77], [-3.98, 8.0, 7.41], [3.98, 4.0, 7.68], [-5.61, 8.01, 9.11], [-2.36, 7.99, 9.12], [-2.37, 11.99, 9.4], [2.35, 4.0, 9.41], [-1.95, 9.93, 10.29], [-6.04, 9.93, 10.29], [1.97, 6.07, 10.28], [6.05, 6.06, 10.28], [4.01, 5.79, 11.52], [-4.0, 10.2, 11.53], [-0.0, 2.27, 11.56], [0.01, 5.72, 11.55], [-1.97, 7.98, 12.0], [-6.02, 7.98, 12.0], [-4.0, 8.0, 13.07], [4.0, 4.0, 13.08], [0.0, 0.0, 13.16], [0.0, 4.0, 13.17], [-2.02, 11.99, 14.29], [2.02, 4.0, 14.29], [-4.0, 9.74, 14.64], [4.0, 6.26, 14.64], [0.0, 6.26, 14.74], [0.0, 1.74, 14.74], [-2.03, 10.03, 15.94], [2.03, 2.03, 15.94], [2.03, 5.97, 15.94], [5.97, 5.97, 15.94], [-1.74, 8.0, 17.15], [-6.26, 8.0, 17.15], [1.74, 4.0, 17.25], [-1.74, 11.99, 17.25], [4.0, 5.97, 17.6], [-4.0, 10.02, 17.6], [-4.0, 8.0, 18.72], [0.0, 0.0, 18.73], [4.0, 4.0, 18.81], [0.0, 4.0, 18.82], [0.0, 6.02, 19.94], [0.0, 1.97, 19.94], [-5.74, 8.0, 20.29], [-2.26, 8.0, 20.29], [-2.26, 11.99, 20.39], [2.26, 4.0, 20.39], [-1.97, 9.96, 21.6], [1.97, 1.97, 21.6], [1.97, 6.03, 21.6], [6.03, 6.03, 21.6], [4.0, 5.74, 22.8], [-4.0, 10.26, 22.8], [0.0, 2.26, 22.91], [0.0, 5.74, 22.91], [-1.97, 8.0, 23.25], [-6.02, 8.0, 23.25], [-4.0, 8.0, 24.37], [-3.98, 11.97, 24.37], [-7.99, 7.98, 24.47], [0.0, 4.0, 24.43], [-2.03, 12.12, 25.56], [2.03, 4.1, 25.5], [-3.93, 9.69, 26.06], [4.0, 6.3, 26.01], [-0.04, 6.21, 26.04], [0.02, 1.8, 26.01], [-1.97, 9.98, 27.36], [2.06, 2.12, 27.23], [2.03, 5.95, 27.23], [-2.06, 13.92, 27.31], [-1.41, 7.87, 28.27], [-6.43, 8.12, 28.24], [1.56, 4.06, 28.44], [-1.56, 12.0, 28.51], [7.79, 8.17, 29.94], [-0.19, 3.76, 30.05], [0.05, 5.94, 30.51], [1.47, 1.96, 30.12], [-4.04, 5.95, 6.77], [3.96, 10.05, 6.77], [4.02, 8.0, 7.41], [3.98, 12.0, 7.68], [2.39, 8.01, 9.11], [5.63, 7.99, 9.12], [-2.37, 3.99, 9.4], [2.35, 11.99, 9.41], [6.04, 9.93, 10.29], [1.95, 9.93, 10.29], [-6.03, 6.07, 10.28], [-1.95, 6.06, 10.28], [-3.99, 5.79, 11.52], [4.0, 10.2, 11.53], [-0.0, 10.26, 11.56], [0.01, 13.71, 11.55], [6.02, 7.98, 12.0], [1.97, 7.98, 12.0], [4.0, 8.0, 13.07], [4.0, 11.99, 13.08], [0.0, 8.0, 13.16], [0.0, 11.99, 13.17], [-2.02, 4.0, 14.29], [2.02, 11.99, 14.29], [4.0, 9.74, 14.64], [-4.0, 6.26, 14.64], [0.0, 14.25, 14.74], [0.0, 9.73, 14.74], [-2.03, 2.03, 15.94], [2.03, 10.03, 15.94], [2.03, 13.96, 15.94], [-2.03, 5.97, 15.94], [6.26, 8.0, 17.15], [1.74, 8.0, 17.15], [1.74, 11.99, 17.25], [-1.74, 4.0, 17.25], [-4.0, 5.97, 17.6], [4.0, 10.02, 17.6], [4.0, 8.0, 18.72], [0.0, 8.0, 18.73], [4.0, 11.99, 18.81], [0.0, 11.99, 18.82], [0.0, 14.02, 19.94], [0.0, 9.97, 19.94], [2.26, 8.0, 20.29], [5.74, 8.0, 20.29], [-2.26, 4.0, 20.39], [2.26, 11.99, 20.39], [6.03, 9.96, 21.6], [1.97, 9.96, 21.6], [-6.03, 6.03, 21.6], [-1.97, 6.03, 21.6], [-4.0, 5.74, 22.8], [4.0, 10.26, 22.8], [0.0, 10.25, 22.91], [0.0, 13.73, 22.91], [6.02, 8.0, 23.25], [1.97, 8.0, 23.25], [4.0, 8.0, 24.37], [-4.01, 4.04, 24.37], [-0.0, 8.0, 24.47], [-0.02, 12.0, 24.46], [-2.02, 4.01, 25.51], [2.01, 11.91, 25.51], [4.02, 9.76, 25.89], [-4.03, 6.34, 26.04], [-0.02, 14.23, 26.07], [0.01, 9.77, 26.05], [5.94, 10.03, 27.13], [2.1, 10.05, 27.18], [-5.99, 6.01, 27.33], [-2.09, 5.95, 27.26], [6.32, 8.04, 28.18], [1.63, 8.01, 28.15], [1.72, 11.91, 28.43], [-1.69, 3.95, 28.33], [0.26, 8.12, 30.0], [0.16, 11.91, 30.15], [0.65, 14.08, 29.63], [-1.53, 9.88, 30.07], [5.55, 10.05, 43.35], [-0.6, 0.82, 43.62], [-0.6, 0.82, 41.42], [5.55, 10.05, 41.25], [5.54, 10.05, 39.09], [-0.61, 0.82, 39.09], [-0.39, 0.89, 36.98], [5.6, 9.93, 36.82], [5.51, 10.18, 34.56], [-0.7, 0.91, 34.78], [-0.5, 0.59, 32.55], [5.63, 10.01, 32.3], [0.01, 5.74, 43.35], [1.86, 4.52, 43.62], [1.86, 4.52, 41.42], [0.01, 5.75, 41.25], [0.01, 5.74, 39.09], [1.85, 4.51, 39.09], [1.88, 4.76, 36.96], [-0.11, 5.77, 36.94], [0.18, 5.81, 34.8], [1.85, 4.42, 34.77], [1.99, 4.57, 32.65], [0.04, 5.8, 32.67], [-3.06, 5.13, 43.35], [-1.21, 3.9, 43.62], [-1.22, 3.9, 41.42], [-3.07, 5.13, 41.25], [-3.07, 5.13, 39.09], [-1.22, 3.9, 39.09], [-1.39, 3.84, 36.95], [-2.99, 5.22, 36.8], [-3.0, 5.05, 34.54], [-1.09, 3.92, 34.72], [-1.28, 3.81, 32.55], [-3.0, 5.14, 32.26], [2.47, 9.43, 43.35], [4.32, 8.21, 43.62], [4.32, 8.21, 41.42], [2.47, 9.44, 41.25], [2.47, 9.43, 39.09], [4.31, 8.2, 39.09], [4.27, 8.24, 36.99], [2.47, 9.48, 36.83], [2.49, 9.41, 34.51], [4.36, 8.18, 34.64], [4.29, 8.36, 32.57], [2.47, 9.58, 32.23], [-0.6, 8.82, 43.35], [1.25, 7.59, 43.62], [1.24, 7.59, 41.42], [-0.6, 8.82, 41.25], [-0.61, 8.82, 39.09], [1.24, 7.59, 39.09], [1.4, 7.47, 36.97], [-0.4, 8.84, 36.96], [-0.74, 8.84, 34.82], [1.25, 7.66, 34.7], [1.41, 7.73, 32.52], [-0.6, 8.86, 32.75], [-3.68, 8.2, 43.35], [-1.83, 6.98, 43.62], [-1.84, 6.98, 41.42], [-3.68, 8.21, 41.25], [-3.68, 8.2, 39.09], [-1.84, 6.97, 39.09], [-1.89, 7.18, 36.94], [-3.86, 8.19, 36.8], [-3.58, 8.24, 34.57], [-1.78, 6.88, 34.73], [-1.93, 7.07, 32.66], [-3.68, 8.23, 32.22], [-6.75, 7.59, 43.35], [-4.9, 6.36, 43.62], [-4.91, 6.36, 41.42], [-6.76, 7.59, 41.25], [-6.76, 7.59, 39.09], [-4.91, 6.36, 39.09], [-4.8, 6.3, 37.0], [-6.73, 7.43, 36.88], [-6.82, 7.7, 34.66], [-4.9, 6.38, 34.62], [-4.78, 6.42, 32.58], [-6.64, 7.57, 32.53], [1.86, 12.51, 43.35], [3.71, 11.28, 43.62], [3.7, 11.28, 41.42], [1.86, 12.51, 41.25], [1.85, 12.51, 39.09], [3.7, 11.28, 39.09], [3.84, 11.3, 36.96], [1.92, 12.57, 36.82], [1.75, 12.51, 34.53], [3.59, 11.31, 34.7], [3.79, 11.27, 32.6], [2.09, 12.59, 32.35], [-1.22, 11.9, 43.35], [0.63, 10.67, 43.62], [0.63, 10.67, 41.42], [-1.22, 11.9, 41.25], [-1.22, 11.89, 39.09], [0.62, 10.66, 39.09], [0.68, 10.82, 36.96], [-1.29, 11.7, 36.97], [-1.14, 11.98, 34.82], [0.62, 10.62, 34.74], [0.71, 10.88, 32.53], [-1.3, 11.9, 32.7], [-4.29, 11.28, 43.35], [-2.44, 10.05, 43.62], [-2.45, 10.05, 41.42], [-4.3, 11.28, 41.25], [-4.3, 11.28, 39.09], [-2.45, 10.05, 39.09], [-2.45, 9.79, 36.98], [-4.3, 11.29, 36.93], [-4.29, 11.26, 34.61], [-2.43, 10.16, 34.78], [-2.53, 10.02, 32.57], [-4.22, 11.38, 32.3], [0.63, 2.67, 43.35], [-5.52, 9.44, 43.62], [-5.53, 9.44, 41.42], [0.63, 2.67, 41.25], [0.62, 2.67, 39.09], [-5.53, 9.43, 39.09], [-5.74, 9.45, 36.95], [0.6, 2.91, 36.94], [0.66, 2.53, 34.78], [-5.46, 9.4, 34.72], [-5.34, 9.54, 32.53], [0.69, 2.66, 32.72], [6.17, 6.97, 43.35], [0.02, 13.74, 43.62], [0.01, 13.74, 41.42], [6.16, 6.98, 41.25], [6.16, 6.97, 39.09], [0.01, 13.74, 39.09], [-0.11, 13.64, 36.92], [6.21, 7.1, 36.84], [6.33, 7.04, 34.61], [0.06, 13.82, 34.69], [0.12, 13.5, 32.47], [6.14, 6.92, 32.44], [3.09, 6.36, 43.35], [4.94, 5.13, 43.62], [4.93, 5.13, 41.42], [3.09, 6.36, 41.25], [3.08, 6.36, 39.09], [4.93, 5.13, 39.09], [5.12, 5.17, 36.97], [3.29, 6.36, 36.77], [3.06, 6.31, 34.52], [4.97, 5.17, 34.69], [4.84, 5.24, 32.61], [3.12, 6.48, 32.23]], "largest_force_eV_per_A": 0.064}, "notes_on_the_results": {"warnings": ["Zn₃P₂'s bare levels, and so the dipole, are those of its partly filled plane, and may be far from a real surface's. So may the line-up, where the crystals hardly bond.", "The joined cell has rearranged, moving an atom of Zn in Zn₃P₂ by 1.9 Å, and another search could end elsewhere.", "Alone, the slab of Zn₃P₂ has rearranged, moving an atom of Zn by 2.0 Å. Its bare levels are that slab's, and the work is measured against it."]}, "run_times": ["structure search with the learned potential PET-MAD and D3 (316 atoms): 951 s on 16 vCPUs (AMD EPYC).", "r²SCAN+rVV10 potentials and edges of a bulk crystal in our DFT code (40 atoms): 21 s on 16 vCPUs (AMD EPYC).", "HSE06 band edges of a bulk crystal in our DFT code (40 atoms): 12 s on 60 vCPUs (AMD EPYC).", "r²SCAN+rVV10 relaxation of a slab in our DFT code, 8 runs (156 to 316 atoms): 203 to 3,893 s each on 16 vCPUs (AMD EPYC, Intel Xeon).", "r²SCAN+rVV10 single point of a slab in our DFT code, 5 runs (156 to 316 atoms): 75 to 585 s each on 16 vCPUs (AMD EPYC, Intel Xeon)."]}